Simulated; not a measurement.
{"series": "Ordered monolayers: R–COOH → RCOO* + H*; bare monoclinic ZrO₂(-111); 3.38 molecules per nm²", "what_changes": "the tail", "about": "These values are gathered from the members' own records, and the series may have further members that aren't given here. A pair of members is compared in the methods that have both. The methods disagree on it if two put it in opposite orders, each by more than any stated margin, and it's otherwise too close to tell if one is within that margin. Signs are counted likewise. A percentage is null where the mean size is within the margin. Agreement between methods doesn't show that they're right.", "quantities": [{"quantity": "the energy of the equation, per molecule, in eV", "methods_and_checks": ["Plane-wave PAW DFT in VASP 6.6.1, at 0 K with no vibrations. rev-vdW-DF2 relaxed the structures, and r²SCAN+rVV10, optB88-vdW and BEEF-vdW are single points on those. These calculations missed our marks against measured monolayers, as their changes of work function are off by 69 to 87%, mostly too negative, and their energies are unchecked. A second, harder search of 55 random layers found a packing over 0.1 eV lower for 3 of them, by up to 0.3 eV (16%). It moved their changes of work function, which depend strongly on the packing, by about 0.14 eV (12%) on average, and by up to 1.6 eV."], "members": [{"member": "R = 1H,1H,2H,2H-perfluorohexyl", "rev-vdW-DF2": -2.51, "r²SCAN+rVV10": -2.85, "optB88-vdW": -2.89, "BEEF-vdW": -2.24}, {"member": "R = pentafluorophenyl", "rev-vdW-DF2": -2.63, "r²SCAN+rVV10": -2.96, "optB88-vdW": -2.92, "BEEF-vdW": -2.27}, {"member": "R = 1H,1H,2H,2H-perfluorodecyl", "rev-vdW-DF2": -2.74, "r²SCAN+rVV10": -3.18, "optB88-vdW": -3.35, "BEEF-vdW": -2.58}], "agreement": {"margin": 0.1, "all methods": {"on_each_member's_sign": {"agree": 3, "disagree": 0}, "on_each_pair's_order": {"agree": 2, "disagree": 0, "too_close_to_tell": 1}}, "r²SCAN+rVV10 against rev-vdW-DF2": {"on_each_member's_sign": {"agree": 3, "disagree": 0}, "on_each_pair's_order": {"agree": 3, "disagree": 0}, "mean_difference": -0.37, "mean_absolute_difference_as_percent_of_the_mean_size": 14.1, "mean_absolute_difference_in_changes_between_members_as_percent_of_their_mean_size": 47.8}, "optB88-vdW against rev-vdW-DF2": {"on_each_member's_sign": {"agree": 3, "disagree": 0}, "on_each_pair's_order": {"agree": 2, "disagree": 0, "too_close_to_tell": 1}, "mean_difference": -0.427, "mean_absolute_difference_as_percent_of_the_mean_size": 16.2, "mean_absolute_difference_in_changes_between_members_as_percent_of_their_mean_size": 139.1}, "BEEF-vdW against rev-vdW-DF2": {"on_each_member's_sign": {"agree": 3, "disagree": 0}, "on_each_pair's_order": {"agree": 2, "disagree": 0, "too_close_to_tell": 1}, "mean_difference": 0.263, "mean_absolute_difference_as_percent_of_the_mean_size": 10.0, "mean_absolute_difference_in_changes_between_members_as_percent_of_their_mean_size": 87.0}}}, {"quantity": "the change of work function, in eV", "methods_and_checks": ["Plane-wave PAW DFT in VASP 6.6.1, at 0 K with no vibrations. rev-vdW-DF2 relaxed the structures, and r²SCAN+rVV10, optB88-vdW and BEEF-vdW are single points on those. These calculations missed our marks against measured monolayers, as their changes of work function are off by 69 to 87%, mostly too negative, and their energies are unchecked. A second, harder search of 55 random layers found a packing over 0.1 eV lower for 3 of them, by up to 0.3 eV (16%). It moved their changes of work function, which depend strongly on the packing, by about 0.14 eV (12%) on average, and by up to 1.6 eV."], "members": [{"member": "R = 1H,1H,2H,2H-perfluorohexyl", "rev-vdW-DF2": 0.15, "r²SCAN+rVV10": 0.18, "optB88-vdW": 0.17, "BEEF-vdW": 0.27}, {"member": "R = pentafluorophenyl", "rev-vdW-DF2": -0.13, "r²SCAN+rVV10": -0.14, "optB88-vdW": -0.11, "BEEF-vdW": 0.0}, {"member": "R = 1H,1H,2H,2H-perfluorodecyl", "rev-vdW-DF2": -0.17, "r²SCAN+rVV10": -0.15, "optB88-vdW": -0.16, "BEEF-vdW": -0.05}], "agreement": {"margin": 0.3, "all methods": {"on_each_member's_sign": {"agree": 0, "disagree": 0, "too_close_to_tell": 3}, "on_each_pair's_order": {"agree": 1, "disagree": 0, "too_close_to_tell": 2}}, "r²SCAN+rVV10 against rev-vdW-DF2": {"on_each_member's_sign": {"agree": 0, "disagree": 0, "too_close_to_tell": 3}, "on_each_pair's_order": {"agree": 1, "disagree": 0, "too_close_to_tell": 2}, "mean_difference": 0.0133, "mean_absolute_difference_as_percent_of_the_mean_size": null, "mean_absolute_difference_in_changes_between_members_as_percent_of_their_mean_size": null}, "optB88-vdW against rev-vdW-DF2": {"on_each_member's_sign": {"agree": 0, "disagree": 0, "too_close_to_tell": 3}, "on_each_pair's_order": {"agree": 1, "disagree": 0, "too_close_to_tell": 2}, "mean_difference": 0.0167, "mean_absolute_difference_as_percent_of_the_mean_size": null, "mean_absolute_difference_in_changes_between_members_as_percent_of_their_mean_size": null}, "BEEF-vdW against rev-vdW-DF2": {"on_each_member's_sign": {"agree": 0, "disagree": 0, "too_close_to_tell": 3}, "on_each_pair's_order": {"agree": 1, "disagree": 0, "too_close_to_tell": 2}, "mean_difference": 0.123, "mean_absolute_difference_as_percent_of_the_mean_size": null, "mean_absolute_difference_in_changes_between_members_as_percent_of_their_mean_size": null}}}]}